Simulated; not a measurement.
{"formula": "MgSi", "space_group": "Pnma", "property": "orbital make-up of the electronic states", "method": {"name": "r²SCAN, with Löwdin's projections of the states", "program": "our DFT code", "known_error": "In our tests on 61 crystals, our DFT code and VASP agreed within 0.05 eV on a centre and 1 point on a share nine times in ten, but another choice of orbitals often changes a share by 10 to 60% of itself, and typically moves a centre by 0.1 eV, or by 0.3 for an early metal's d and 0.7 for a metal's p."}, "notes": ["Our DFT code projects the states on free atoms' orbitals, made orthogonal by Löwdin's method, and our own script averages over energy, so counts and shares are approximate.", "A shell's centre is the mean energy of the middle 80% of its filled states, over all its element's atoms, and its marks are the means around their 10% and 90% points. Its count includes its share of the bonds, so a formally empty shell has one too.", "Energies are from the Fermi level, and states are counted down to −17 eV. A shell may have gaps between its marks, so its centre is a mean and needn't be a level. Weight in a distant band can pull a mark far out, and the centre too.", "Densities of states are of both spins, and are converged to about 5%, except beside narrow peaks and in dips. Those at the Fermi level are averaged over about 0.1 eV, so beside a steep edge they take in its tail."], "caution": "Some of these results are doubtful; see the notes after them.", "values": {"filled_shells": {"Si 3p": {"electrons_per_atom": 3.7, "centre_eV": -3.74, "lower_mark_eV": -7.8, "upper_mark_eV": -1.3}}, "states_at_the_fermi_level_per_eV_per_atom": 0.27, "mean_states_per_eV_per_atom_in_ranges_from_the_fermi_level": {"−1.5 to 0 eV": 0.2, "−0.3 to 0 eV": 0.15, "0 to 0.3 eV": 0.38, "0 to 1.5 eV": 0.36}, "shares_at_the_fermi_level_percent": {"Si 3p": 49, "the rest": 51}, "states_at_the_fermi_level_per_eV_per_atom_of_its_element": {"Si 3p": 0.26}}, "structure": {"cell": {"a": 8.037, "b": 3.606, "c": 5.207}, "sites": [["Mg", "4c", 0.1653, 0.25, 0.1102], ["Si", "4c", 0.0597, 0.25, 0.616]], "relaxed_in": "r²SCAN", "starting_structure": "a guess, made by putting other elements into another crystal's structure, and relaxing or resizing it with learned potentials"}, "ground_state": {"method": "r²SCAN", "program": "our DFT code", "energy_above_hull_meV_per_atom": 116, "magnetic_order": "none"}, "notes_on_the_results": {"notes": ["Within 1.5 eV of the Fermi level the density of states, per eV and atom and averaged over about 0.1 eV, is highest (0.42) at +1.35 eV. Within 1.5 eV of the Fermi level it is lowest (0.10) at −0.35 eV.", "The rest of the states lies in shells that aren't named, such as most elements' outer s, or in no orbital, as between the atoms. At the Fermi level it is so large that the named shells are a poor description. Most metals' empty p shells aren't projected on, so their neighbours' counts and shares take in part of that weight.", "The remaining notes are on the crystal's structure and ground state.", "Learned potentials relaxed some other structures of this formula and put them higher, and DFT didn't calculate them, so one may still be lower."]}, "run_times": {"this_property": ["Our DFT code, r²SCAN single point with density of states (8 atoms, 350 k-points, 1,872-point k-mesh for the density of states): 11 s on 16 vCPUs (AMD EPYC)."]}}